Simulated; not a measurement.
{"series": "Adsorption of compounds of Al on chlorinated monoclinic HfO₂(-111), with 2.3 terminal Cl and 6.9 bridging Cl per nm²", "what_changes": "the ligands", "about": "These values are gathered from the members' own records, and the series may have further members that aren't given here. A pair of members is compared in the methods that have both. The methods disagree on it if two put it in opposite orders, each by more than any stated margin, and it's otherwise too close to tell if one is within that margin. Signs are counted likewise. A percentage is null where the mean size is within the margin. Agreement between methods doesn't show that they're right.", "quantities": [{"quantity": "adsorption energy, in eV", "methods_and_checks": ["Plane-wave PAW DFT, with one adsorbate in a periodic slab's cell. A learned potential proposed the poses, r²SCAN+rVV10 relaxed the best, and the other functionals took its lowest structure, which they relaxed again on metals and left as it was elsewhere, so another form may be lower in them. Each value is for the lowest structure found in which the adsorbate stays whole, counted from the clean slab and the free adsorbate, and is negative for binding. A member that reacted in every start, or in effect in its lowest structure, is missing. Reactions weren't searched for and no barrier was calculated, so a member with no remark on a lower product may be only metastable too. Members can also differ in their cell, as each one's coverage shows, and unlike surfaces in their slab's thickness and in how fully they're ended."], "members": [{"member": "AlCl3", "note": "0.8 per nm²; Al bonded to the surface's Cl at 2.33 Å; counted from the monomer, though its vapour can be largely dimers; its class is unchecked against measurements", "r²SCAN+rVV10": -1.0, "rev-vdW-DF2": -0.88, "RPBE-D3": -0.85, "HSE06-D3": -1.19, "ωB97M-V": -1.05}, {"member": "AlMe2Cl", "note": "0.8 per nm²; Al bonded to the surface's Cl at 2.46 Å; counted from the monomer, though its vapour can be largely dimers; its class is unchecked against measurements", "r²SCAN+rVV10": -0.79, "rev-vdW-DF2": -0.69, "RPBE-D3": -0.66, "HSE06-D3": -0.94, "ωB97M-V": -0.83}, {"member": "AlMe3", "note": "0.8 per nm²; Al bonded to the surface's Cl at 2.59 Å; counted from the monomer, though its vapour can be largely dimers; its class is unchecked against measurements", "r²SCAN+rVV10": -0.6, "rev-vdW-DF2": -0.53, "RPBE-D3": -0.54, "HSE06-D3": -0.74, "ωB97M-V": -0.65}, {"member": "AlMe2(OiPr)", "note": "0.8 per nm²; Al bonded to the surface's Cl at 2.46 Å; counted from the monomer, though its vapour can be largely dimers; its class is unchecked against measurements", "r²SCAN+rVV10": -0.85, "rev-vdW-DF2": -0.7, "RPBE-D3": -0.69, "HSE06-D3": -0.98, "ωB97M-V": -0.93}, {"member": "AlEt3", "note": "0.8 per nm²; Al bonded to the surface's Cl at 2.59 Å; counted from the monomer, though its vapour can be largely dimers; its class is unchecked against measurements", "r²SCAN+rVV10": -0.81, "rev-vdW-DF2": -0.72, "RPBE-D3": -0.74, "HSE06-D3": -0.98, "ωB97M-V": -0.91}], "agreement": {"margin": 0.05, "all methods": {"on_each_member's_sign": {"agree": 5, "disagree": 0}, "on_each_pair's_order": {"agree": 7, "disagree": 0, "too_close_to_tell": 3}}, "rev-vdW-DF2 against r²SCAN+rVV10": {"on_each_member's_sign": {"agree": 5, "disagree": 0}, "on_each_pair's_order": {"agree": 7, "disagree": 0, "too_close_to_tell": 3}, "mean_difference": 0.106, "mean_absolute_difference_as_percent_of_the_mean_size": 13.1, "mean_absolute_difference_in_changes_between_members_as_percent_of_their_mean_size": 22.1}, "RPBE-D3 against r²SCAN+rVV10": {"on_each_member's_sign": {"agree": 5, "disagree": 0}, "on_each_pair's_order": {"agree": 7, "disagree": 0, "too_close_to_tell": 3}, "mean_difference": 0.114, "mean_absolute_difference_as_percent_of_the_mean_size": 14.1, "mean_absolute_difference_in_changes_between_members_as_percent_of_their_mean_size": 32.6}, "HSE06-D3 against r²SCAN+rVV10": {"on_each_member's_sign": {"agree": 5, "disagree": 0}, "on_each_pair's_order": {"agree": 7, "disagree": 0, "too_close_to_tell": 3}, "mean_difference": -0.156, "mean_absolute_difference_as_percent_of_the_mean_size": 19.3, "mean_absolute_difference_in_changes_between_members_as_percent_of_their_mean_size": 17.4}, "ωB97M-V against r²SCAN+rVV10": {"on_each_member's_sign": {"agree": 5, "disagree": 0}, "on_each_pair's_order": {"agree": 8, "disagree": 0, "too_close_to_tell": 2}, "mean_difference": -0.064, "mean_absolute_difference_as_percent_of_the_mean_size": 7.9, "mean_absolute_difference_in_changes_between_members_as_percent_of_their_mean_size": 17.4}}}]}